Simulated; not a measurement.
{"series": "Substitutional Zr at the 1/2⟨111⟩ 71° mixed dislocation in bcc elements", "what_changes": "the host", "about": "These values are gathered from the members' own records, and the series may have further members that aren't given here. A pair of members is compared in the methods that have both. The methods disagree on it if two put it in opposite orders, each by more than any stated margin, and it's otherwise too close to tell if one is within that margin. Signs are counted likewise. A percentage is null where the mean size is within the margin. Agreement between methods doesn't show that they're right.", "quantities": [{"quantity": "the binding energy at the best place found, in eV (positive for attraction)", "methods_and_checks": ["Plane-wave PAW DFT, on periodic arrays of dislocations 1 to 4 nm apart. PBEsol relaxed the structures, or RPBE those of Fe, Co and Ni, and the other methods are single points. This kind of calculation narrowly missed its check against measurements. r²SCAN gave 9 of 13 bindings within a factor of 1.5 (median error 18%), while H in Al, N in Fe, O in Ta and Ag in Al were 36 to 70% too weak. Differences between like cases had 13 of 16 signs right, but a median error of 53%, where 50% was allowed. That covers only the hosts Al, Fe, Ni, Cu, Ag, Ta and W."], "members": [{"member": "Mo", "PBEsol": 0.74, "r²SCAN": 0.83, "RPBE": 0.75}, {"member": "Ta", "PBEsol": 0.55, "r²SCAN": 0.57, "RPBE": 0.52}, {"member": "W", "PBEsol": 0.86, "r²SCAN": 0.97, "RPBE": 0.86}], "agreement": {"margin": 0.03, "all methods": {"on_each_member's_sign": {"agree": 3, "disagree": 0}, "on_each_pair's_order": {"agree": 3, "disagree": 0}}, "r²SCAN against PBEsol": {"on_each_member's_sign": {"agree": 3, "disagree": 0}, "on_each_pair's_order": {"agree": 3, "disagree": 0}, "mean_difference": 0.0733, "mean_absolute_difference_as_percent_of_the_mean_size": 10.2, "mean_absolute_difference_in_changes_between_members_as_percent_of_their_mean_size": 29.0}, "RPBE against PBEsol": {"on_each_member's_sign": {"agree": 3, "disagree": 0}, "on_each_pair's_order": {"agree": 3, "disagree": 0}, "mean_difference": -0.00667, "mean_absolute_difference_as_percent_of_the_mean_size": 1.9, "mean_absolute_difference_in_changes_between_members_as_percent_of_their_mean_size": 12.9}}}]}